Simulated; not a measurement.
{"formula": "Y3As2", "space_group": "Pnma", "property": "Bader charges", "method": {"name": "r²SCAN+rVV10, with Bader's analysis of the density", "program": "our DFT code", "known_error": "In our tests on over 100 crystals, our DFT code's and VASP's mean charges of an element differed by 0.01 e in the median, and by about 0.3 e at most, in perchlorates, where our DFT code's match a calculation with all the electrons."}, "notes": ["Sites are numbered by element in the order of the structure's list, and are given only where an element's atoms differ by 0.05 e or more.", "A Bader charge is not an oxidation state: in a salt it's usually smaller, and in an alloy it also counts how the atoms share the space.", "Our own script averages the atoms' charges, and gives any maximum of the density on a bond between two like atoms of a non-metal or metalloid to those atoms.", "Electrons between the atoms, as in an electride, count as an atom's unless the density has a maximum there.", "The remaining notes are on the crystal's structure and ground state.", "r²SCAN+rVV10 can give a metal moments that are too large, or that the real one lacks, and can choose the wrong order."], "values": {"mean_charges_e": {"Y": 1.4, "As": -2.1}, "charges_of_unlike_sites_e": {"Y1": 1.54, "Y2": 1.37, "Y3": 1.3}, "mean_basin_volumes_Å3": {"Y": 18.8, "As": 34.0}}, "structure": {"cell": {"a": 11.136, "b": 4.047, "c": 11.05}, "sites": [["Y", "4c", 0.0456, 0.25, 0.1326], ["Y", "4c", 0.2212, 0.25, 0.8025], ["Y", "4c", 0.3751, 0.25, 0.0634], ["As", "4c", 0.3119, 0.25, 0.4998], ["As", "4c", 0.4856, 0.25, 0.8214]], "relaxed_in": "r²SCAN+rVV10", "starting_structure": "a guess, made by putting other elements into another crystal's structure, and relaxing or resizing it with learned potentials"}, "ground_state": {"method": "r²SCAN+rVV10", "program": "our DFT code", "energy_above_hull_meV_per_atom": 52, "magnetic_order": "antiferromagnetic"}, "run_times": {"this_property": ["Our DFT code, r²SCAN+rVV10 single point with Bader charges (20 atoms, 192 k-points, spin-polarised): 5.7 min on 16 vCPUs (Intel Xeon)."]}}